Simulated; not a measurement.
{"material": "amorphous Si₇₉Mg₁₁Ti₁₀ oxide", "family": "silicate, aluminate and oxynitride glasses", "design": {"Al": 0, "Mg": 11, "Sr": 0, "La": 0, "Y": 0, "Sc": 0, "Ta": 0, "Ti": 10, "nitrogen": 0}, "nominal_atomic_percent": {"Si": 27.34, "Mg": 3.81, "Ti": 3.46, "O": 65.4}, "method": "One small cell of this glass, which a learned potential quenched from the melt. r²SCAN in the DFT code relaxed the atoms without spin, in a cell whose volume the potential had set, and HSE06 was run on the result. A gap lies between a cell's highest filled and lowest empty levels at Γ, so tail and defect states count. The formation energy is from the elements' crystals and O₂ and N₂ molecules, with no correction. The quench is many orders of magnitude faster than any real melt's, and the glass has no hydrogen or pores, so a deposited film may be denser or lighter. This composition may crystallise or unmix when it is really melted.", "check_against_measurements": "None of these values has been checked against measurements.", "atoms_in_the_cell": {"Mg": 3, "O": 53, "Si": 22, "Ti": 3}, "shows_crystalline_order": false, "formation_energy_ev_per_atom": -2.921, "r2scan_gap_ev": 3.354, "hse06_gap_ev": 4.711, "relaxation": {"converged": true, "steps": 12, "energy_change_ev": -0.213, "largest_force_left_ev_per_angstrom": 0.057}, "structure_from_the_learned_potential": {"cubic_cell_side_angstrom": 10.633, "positions_angstrom": {"Mg": [[8.822, 1.584, 0.173], [7.003, 10.293, 8.967], [9.808, 7.629, 4.948]], "O": [[7.983, 3.174, 9.814], [5.888, 7.366, 6.035], [1.679, 4.009, 1.806], [0.647, 0.703, 8.733], [7.081, 0.303, 2.329], [4.324, 2.361, 6.382], [10.428, 3.312, 8.901], [2.058, 1.371, 2.078], [4.823, 2.709, 8.92], [4.618, 8.726, 4.153], [8.878, 0.152, 9.501], [3.484, 0.62, 8.378], [4.327, 9.943, 6.4], [7.22, 0.063, 7.115], [5.853, 0.383, 4.57], [3.281, 0.31, 4.072], [5.665, 6.443, 3.667], [9.167, 1.868, 6.447], [0.318, 7.106, 6.422], [7.246, 8.168, 9.357], [1.811, 2.427, 10.368], [6.507, 0.814, 10.487], [9.104, 3.905, 4.766], [2.203, 2.752, 7.889], [5.197, 7.245, 0.229], [3.367, 6.444, 6.425], [5.745, 4.782, 10.232], [2.421, 6.579, 2.572], [4.928, 3.891, 4.254], [9.597, 5.381, 2.558], [1.97, 8.299, 4.67], [5.37, 4.784, 6.665], [10.253, 8.654, 9.163], [2.279, 9.307, 2.252], [10.291, 2.183, 1.208], [8.506, 0.082, 4.709], [9.003, 7.497, 0.929], [8.38, 6.448, 4.595], [5.158, 6.682, 8.37], [6.863, 2.883, 5.735], [5.708, 2.526, 1.346], [3.107, 5.611, 0.151], [0.122, 7.743, 2.973], [4.446, 0.163, 1.674], [7.211, 4.5, 3.04], [7.144, 8.731, 3.964], [8.47, 4.199, 7.372], [4.783, 5.024, 1.901], [2.503, 8.8, 7.799], [4.971, 9.227, 8.922], [0.639, 6.254, 0.789], [9.77, 10.04, 6.996], [9.088, 5.665, 9.386]], "Si": [[8.405, 3.239, 6.07], [2.998, 0.143, 2.47], [4.71, 5.684, 0.448], [1.06, 2.279, 8.953], [4.48, 10.202, 4.838], [1.798, 8.0, 3.097], [8.549, 5.091, 3.783], [5.871, 0.898, 1.364], [4.925, 6.308, 6.832], [5.661, 4.91, 3.221], [5.639, 7.796, 9.404], [5.911, 7.782, 4.466], [7.166, 10.372, 3.867], [2.002, 5.533, 1.344], [5.354, 3.444, 5.759], [1.216, 2.506, 1.257], [10.098, 6.712, 1.818], [10.102, 10.207, 8.61], [8.575, 0.348, 6.344], [3.716, 2.141, 7.879], [9.005, 4.104, 8.892], [3.778, 9.771, 7.889]], "Ti": [[8.983, 7.454, 9.739], [6.057, 3.005, 10.201], [1.966, 7.646, 6.413]]}}, "structure_relaxed_by_dft": {"cubic_cell_side_angstrom": 10.633, "positions_angstrom": {"Mg": [[8.841, 1.612, 0.125], [6.986, 10.323, 8.955], [10.188, 7.459, 4.992]], "O": [[7.953, 3.174, 9.752], [5.939, 7.478, 6.105], [1.695, 4.006, 1.786], [0.639, 0.663, 8.735], [7.04, 0.361, 2.334], [4.356, 2.418, 6.438], [10.388, 3.224, 8.901], [1.996, 1.362, 2.063], [4.773, 2.805, 8.975], [4.511, 8.693, 4.221], [8.857, 0.164, 9.47], [3.567, 0.654, 8.44], [4.198, 9.95, 6.404], [7.184, 0.087, 7.111], [5.771, 0.345, 4.556], [3.198, 0.313, 4.088], [5.638, 6.41, 3.848], [9.167, 1.84, 6.438], [0.513, 6.996, 6.647], [7.256, 8.152, 9.345], [1.795, 2.422, 10.36], [6.454, 0.843, 10.481], [9.136, 3.87, 4.722], [2.184, 2.72, 7.875], [5.203, 7.288, 0.239], [3.446, 6.476, 6.396], [5.802, 4.829, 10.306], [2.411, 6.587, 2.538], [4.942, 3.847, 4.249], [9.617, 5.32, 2.492], [1.693, 8.201, 4.665], [5.488, 4.833, 6.611], [10.196, 8.629, 9.118], [2.274, 9.309, 2.267], [10.26, 2.24, 1.199], [8.426, 0.084, 4.699], [8.987, 7.42, 0.86], [8.632, 6.461, 4.604], [5.162, 6.653, 8.397], [6.888, 2.864, 5.711], [5.692, 2.574, 1.334], [3.15, 5.601, 0.152], [0.1, 7.722, 2.84], [4.412, 0.218, 1.703], [7.233, 4.582, 3.099], [7.033, 8.738, 3.881], [8.501, 4.194, 7.306], [4.796, 5.107, 1.957], [2.51, 8.797, 7.928], [5.022, 9.232, 8.903], [0.655, 6.207, 0.721], [9.726, 10.024, 6.983], [9.103, 5.633, 9.323]], "Si": [[8.44, 3.212, 6.018], [2.955, 0.165, 2.482], [4.735, 5.728, 0.486], [1.054, 2.238, 8.946], [4.394, 10.192, 4.847], [1.752, 7.991, 3.056], [8.626, 5.106, 3.781], [5.834, 0.94, 1.359], [4.997, 6.345, 6.822], [5.67, 4.919, 3.276], [5.652, 7.79, 9.397], [5.857, 7.814, 4.512], [7.098, 10.371, 3.853], [2.016, 5.52, 1.318], [5.396, 3.46, 5.758], [1.185, 2.52, 1.241], [10.104, 6.646, 1.741], [10.068, 10.198, 8.587], [8.532, 0.339, 6.33], [3.717, 2.182, 7.916], [9.007, 4.077, 8.828], [3.774, 9.787, 7.942]], "Ti": [[8.97, 7.414, 9.693], [6.067, 3.055, 10.203], [2.062, 7.673, 6.473]]}}, "run_times": ["a learned potential's quench at 7 K/ps in LAMMPS, 4 melts to a run, 4 runs (399 atoms): 4,146 to 4,290 s each on 4 vCPUs (AMD EPYC).", "a learned potential's quench of 6 small cells in LAMMPS (81 atoms): 282 s on 4 vCPUs (AMD EPYC).", "r²SCAN relaxation, 6 runs (78 to 81 atoms): 27 to 182 s each on 16 vCPUs (AMD EPYC, Intel Xeon).", "r²SCAN single point, 6 runs (78 to 81 atoms): 6 to 9 s each on 16 vCPUs (AMD EPYC, Intel Xeon).", "HSE06 single point, 6 runs (78 to 81 atoms): 14 to 37 s each on 16 vCPUs (AMD EPYC, Intel Xeon)."]}